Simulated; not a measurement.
{"material": "amorphous As₃₉Si₈Ge₆Se₄₇", "family": "chalcogenide glasses", "design": {"Ge": 6, "As": 39, "Sb": 0, "Si": 8, "Ga": 0, "chalcogens": {"Se": 100}}, "nominal_atomic_percent": {"As": 39, "Si": 8, "Ge": 6, "Se": 47.0}, "method": "One small cell of this glass, which a learned potential quenched from the melt. r²SCAN-D3 in the DFT code relaxed the atoms without spin, in a cell whose volume the potential had set, and HSE06 was run on the result. A gap lies between a cell's highest filled and lowest empty levels at Γ. The gap without tail states leaves about four orbitals per hundred atoms out of each band. The formation energy is from the elements' crystals, with no correction. The quench is many orders of magnitude faster than any real melt's, and the glass has no hydrogen or pores, so a deposited film may be denser or lighter. This composition may crystallise or unmix when it is really melted. In tests r²SCAN-D3 lowered the potential's resting cells by 20 to 75 meV/atom, so the potential's structures are approximate.", "check_against_measurements": "None of these values has been checked against measurements.", "atoms_in_the_cell": {"As": 32, "Ge": 5, "Se": 38, "Si": 6}, "shows_crystalline_order": false, "formation_energy_ev_per_atom": -0.101, "r2scan_gap_ev": 0.398, "r2scan_gap_without_tail_states_ev": 1.762, "hse06_gap_ev": 0.685, "hse06_gap_without_tail_states_ev": 2.244, "relaxation": {"converged": true, "steps": 10, "energy_change_ev": -1.541, "largest_force_left_ev_per_angstrom": 0.049}, "structure_from_the_learned_potential": {"cubic_cell_side_angstrom": 13.457, "positions_angstrom": {"As": [[3.796, 9.145, 13.18], [10.892, 7.204, 1.919], [8.279, 2.316, 12.683], [12.455, 7.965, 9.744], [9.67, 7.086, 4.084], [12.469, 13.451, 9.68], [0.25, 2.13, 12.212], [1.383, 5.367, 6.093], [1.367, 4.16, 3.892], [3.579, 0.099, 6.577], [6.554, 3.519, 8.622], [4.374, 2.504, 2.188], [12.706, 10.007, 8.267], [10.156, 1.56, 0.718], [3.234, 4.712, 7.651], [4.754, 1.927, 9.451], [4.465, 8.047, 8.232], [13.4, 1.264, 2.55], [5.539, 13.448, 8.159], [7.794, 9.024, 5.998], [1.024, 7.191, 8.559], [2.285, 0.838, 1.687], [0.015, 3.233, 1.035], [3.678, 3.503, 4.351], [1.587, 10.166, 7.218], [7.945, 8.796, 3.536], [9.63, 10.587, 6.652], [11.086, 3.804, 1.296], [2.252, 9.286, 1.685], [4.567, 5.812, 4.078], [2.482, 9.076, 9.282], [6.969, 8.005, 11.146]], "Ge": [[11.266, 5.119, 6.826], [13.155, 10.879, 11.901], [5.84, 10.043, 8.52], [1.005, 13.394, 13.125], [3.797, 6.105, 1.738]], "Se": [[10.115, 2.93, 5.702], [11.092, 0.242, 7.721], [6.449, 3.184, 6.232], [6.62, 0.659, 13.415], [6.273, 12.555, 3.472], [1.717, 12.552, 7.662], [12.797, 11.948, 0.543], [2.611, 12.526, 3.22], [11.062, 4.837, 12.591], [13.399, 8.511, 11.913], [5.355, 7.547, 0.627], [4.89, 11.299, 0.201], [3.634, 4.042, 0.545], [8.944, 5.878, 7.379], [7.537, 4.242, 0.46], [11.583, 3.87, 8.909], [0.435, 2.139, 4.736], [9.925, 11.942, 4.649], [8.882, 11.386, 1.015], [6.126, 10.734, 6.264], [11.556, 1.477, 11.389], [11.263, 11.504, 10.566], [1.763, 11.983, 11.383], [2.779, 7.062, 5.144], [11.462, 8.999, 6.471], [5.058, 6.851, 10.202], [1.859, 5.208, 9.585], [4.848, 11.791, 9.772], [8.129, 5.257, 3.699], [8.408, 6.094, 10.724], [8.998, 7.709, 0.518], [8.309, 1.928, 9.131], [8.936, 1.339, 2.781], [4.036, 9.451, 3.355], [7.937, 9.391, 9.392], [1.601, 6.975, 1.529], [11.613, 9.455, 2.449], [2.905, 2.235, 7.855]], "Si": [[8.32, 4.415, 5.808], [9.589, 10.424, 2.985], [8.975, 5.695, 12.87], [4.524, 11.496, 2.447], [7.672, 13.184, 1.773], [10.237, 2.345, 7.955]]}}, "structure_relaxed_by_dft": {"cubic_cell_side_angstrom": 13.457, "positions_angstrom": {"As": [[3.48, 9.031, 13.27], [10.792, 7.155, 1.884], [8.454, 2.151, 12.667], [12.454, 8.349, 9.525], [9.602, 7.071, 4.033], [12.708, 0.192, 9.76], [0.507, 2.377, 12.371], [1.249, 5.208, 6.379], [1.285, 3.946, 4.259], [3.834, 13.218, 6.351], [6.664, 3.557, 8.536], [4.226, 2.318, 2.049], [12.916, 10.262, 7.969], [10.173, 1.381, 0.89], [3.026, 4.773, 8.113], [4.868, 1.967, 9.351], [4.534, 8.059, 8.327], [13.392, 1.231, 2.527], [5.633, 0.005, 7.994], [7.94, 9.014, 6.025], [1.089, 7.364, 8.656], [2.267, 0.716, 1.796], [13.434, 3.354, 1.214], [3.62, 3.223, 4.345], [1.83, 10.128, 7.106], [7.899, 8.815, 3.591], [9.846, 10.53, 6.547], [10.992, 3.679, 1.409], [1.997, 9.176, 1.831], [4.386, 5.553, 4.013], [2.583, 9.23, 9.279], [7.175, 7.889, 11.139]], "Ge": [[11.142, 5.499, 6.705], [13.081, 11.067, 11.944], [5.928, 10.068, 8.546], [1.05, 0.081, 13.125], [3.548, 5.896, 1.688]], "Se": [[10.211, 3.115, 5.729], [11.408, 0.616, 7.779], [6.417, 3.163, 6.142], [6.737, 0.555, 13.219], [6.061, 12.564, 3.378], [1.928, 12.506, 7.542], [12.867, 12.107, 0.623], [2.45, 12.276, 3.168], [11.037, 4.72, 12.696], [13.153, 8.74, 11.855], [5.067, 7.392, 0.625], [4.784, 11.033, 0.242], [3.569, 3.867, 0.375], [8.686, 5.922, 7.295], [7.5, 4.096, 0.298], [11.691, 4.277, 8.824], [0.242, 1.858, 4.792], [9.989, 11.957, 4.629], [8.917, 11.436, 1.007], [6.276, 10.745, 6.283], [11.85, 1.81, 11.372], [11.323, 11.831, 10.55], [1.768, 12.079, 11.396], [2.615, 6.77, 5.172], [11.728, 9.001, 6.304], [5.022, 7.043, 10.431], [1.654, 5.446, 10.004], [5.088, 11.906, 9.759], [8.178, 5.183, 3.583], [8.566, 5.979, 10.622], [8.913, 7.613, 0.436], [8.436, 1.957, 9.012], [8.715, 1.297, 2.815], [3.798, 9.326, 3.506], [8.024, 9.317, 9.43], [1.384, 6.871, 1.577], [11.519, 9.377, 2.39], [3.107, 2.372, 7.76]], "Si": [[8.259, 4.412, 5.729], [9.544, 10.433, 2.993], [8.949, 5.595, 12.805], [4.398, 11.28, 2.463], [7.567, 13.126, 1.724], [10.376, 2.646, 8.025]]}}, "run_times": ["a learned potential's quench at 0.5 K/ps in LAMMPS, 4 melts to a run, 4 runs (400 atoms): 4,734 to 7,288 s each on 4 vCPUs (AMD EPYC, Intel Xeon).", "a learned potential's quench of 6 small cells in LAMMPS (81 atoms): 281 s on 4 vCPUs (AMD EPYC).", "r²SCAN-D3 relaxation, 6 runs (81 to 83 atoms): 170 to 604 s each on 16 vCPUs (Intel Xeon).", "r²SCAN-D3 single point, 6 runs (81 to 83 atoms): 12 to 22 s each on 16 vCPUs (Intel Xeon).", "HSE06 single point, 6 runs (81 to 83 atoms): 29 to 70 s each on 16 vCPUs (AMD EPYC, Intel Xeon)."]}